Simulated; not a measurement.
{"material": "R-3m RbLuSe₂(10-14) on Pm-3m CsAu(110)", "family": "junctions of semiconductors and insulators", "design": {"substrate": "CsAu", "film": "RbLuSe2", "fit": 1}, "method": "One abrupt interface between two stoichiometric slabs in vacuum, at 0 K, with the film strained to the substrate. Indices are on the axes of each space group's standard setting. Each crystal was relaxed beforehand in r²SCAN+rVV10 in VASP. The learned potential PET-MAD ranked its faces and endings, and with D3 chose the arrangement, and but for magnetic metals and some other magnets set the film's thinning and inner displacements and each slab's far face, which DFT holds as they are. r²SCAN+rVV10 in our DFT code (PAW, 480 eV, dipole correction) relaxed up to 6 Å on each side of the interface, and the same atoms of each slab alone, for up to three pairs of endings. The values are those of the pair with the highest work of separation less the cost of its two cuts, which is the potential's less what the bare slabs gain in DFT. Band edges are those of the unstrained bulk crystals in HSE06, plus any spin–orbit shift from r²SCAN in VASP, lined up by the atoms' potentials in each slab's middle, and followed to the interface along any field there.", "check_against_measurements": {"summary": "The valence offsets were compared with published measurements on 103 pairs, whatever face was measured, and the conduction offsets on 40, many of them derived from measured gaps. They were 0.91 and 0.93 eV off (root mean square). Half of the valence offsets were within 0.38 eV, but 19 missed by over 1 eV, and the worst by 3.9 eV. Sorted afterwards, those with a face that is said to be made neutral by a partly filled plane, or with a warning of a field, did no better than predicting no change, and those with a gap of over 6 eV were about 1.2 eV off. The work and the dipole are unchecked. About a fifth of the library was added after this comparison: most of its magnets, ordered alloys and semimetals, every crystal of over 24 atoms, and those with Pr, Nd or a noble gas.", "properties": {"valence offset": {"bar": "missed, with a mean error in a change of 0.92 eV, against a bar of 0.35 and 1.76 for predicting no change", "least_change_taken_as_resolved": "0.95 eV"}, "conduction offset": {"bar": "missed, with a mean error in a change of 0.70 eV, against a bar of 0.35 and 1.42 for predicting no change", "least_change_taken_as_resolved": "0.95 eV"}}}, "known_limit": "Where our DFT code holds a lanthanide's 4f shell in the core, it uses pslibrary's PAW files with an added f projector. That projector was set by agreement with VASP, so a repeat in VASP isn't wholly independent.", "warnings": ["The 4f electrons of Lu are held in the core, as for a trivalent atom, by pslibrary's PAW files with an added f projector that was set by agreement with VASP.", "Nothing tests how far the two crystals would react in time, or whether this interface could be grown. Other faces, endings or oxygen contents can give very different values."], "substrate": {"formula": "CsAu", "space_group": "Pm-3m", "lattice_lengths_A": [4.21, 4.21, 4.21], "face": "(110)", "cells_in_the_ending": 1, "outer_planes_before_relaxing": "CsAu, CsAu at 3.0 Å", "on_the_relaxed_bare_face": "each element's outermost atom lies at a depth of 0.0 Å for Cs and 0.2 Å for Au", "hse06_gap_eV": 1.07, "r2scan_rvv10_gap_without_spin_orbit_coupling_eV": 1.21, "spin_orbit_coupling_included": true, "bare_ionisation_energy_eV": 3.42, "bare_electron_affinity_eV": 2.35}, "film": {"formula": "RbLuSe2", "space_group": "R-3m", "lattice_lengths_A": [4.111, 4.111, 23.668], "face": "(10-14)", "cells_in_the_ending": 1, "outer_planes_before_relaxing": "RbLuSe, Se at 0.5 Å", "on_the_relaxed_bare_face": "each element's outermost atom lies at a depth of 0.0 Å for Rb, 0.0 Å for Se and 0.6 Å for Lu", "note": "The lattice lengths are the unstrained crystal's, and the bare levels the strained film's.", "hse06_gap_eV": 2.65, "r2scan_rvv10_gap_without_spin_orbit_coupling_eV": 2.34, "spin_orbit_coupling_included": true, "bare_ionisation_energy_eV": 4.73, "bare_electron_affinity_eV": 2.08}, "fit": "2 cells of RbLuSe₂(10-14) on 3 of CsAu(110), with [1-210] along [001], in 75.2 Å² and 96 atoms; the film is strained by +2.4% and −3.0% in the plane and +0.6% along its normal", "values": {"valence_offset_eV": -0.64, "conduction_offset_eV": 0.95, "work_of_separation_J_per_m2": 0.42, "shortest_distance_across_A": 2.94, "interface_dipole_eV": 0.67, "alignment": "straddling (type I), with the lower conduction edge in CsAu and the higher valence edge in CsAu"}, "standard_errors": {}, "definitions": {"valence_offset_eV": "The film's valence edge less the substrate's.", "conduction_offset_eV": "The film's conduction edge less the substrate's.", "work_of_separation_J_per_m2": "The energy to part the interface into two relaxed slabs, with the film still strained.", "shortest_distance_across_A": "The shortest distance between an atom of the substrate and one of the film.", "interface_dipole_eV": "How far joining raises the film's levels against the substrate's, from where a common vacuum level puts them."}, "search": ["the learned potential PET-MAD, with D3's dispersion, relaxed 32 placings, and has a work of separation of 0.43 J/m² for this one", "CsAu ends, before relaxing and in one cell of its face, in CsAu, CsAu at 3.0 Å", "RbLuSe₂ ends, before relaxing and in one cell of its face, in RbLuSe, Se at 0.5 Å"], "other_endings": [], "bonding": "shortest distance across 2.94 Å (Lu–Au, the film's atom first); contacts within 1.17 times their covalent radii and 0.7 Å of both atoms' shortest: Lu–Au 1.3 per nm² at 2.94 Å, Se–Cs 5.3 per nm² at 3.46–4.11 Å, Rb–Au 2.7 per nm² at 3.49–3.55 Å, Rb–Cs 2.7 per nm² at 4.12–4.17 Å, Lu–Cs 1.3 per nm² at 4.29 Å", "structure": {"cell_A": [[4.21, 0.0, 0.0], [0.0, 17.86, 0.0], [0.0, 0.0, 53.76]], "symbols": "Cs Au Cs Au Cs Au Cs Au Cs Au Cs Au Cs Au Cs Au Cs Au Cs Au Cs Au Cs Au Cs Au Cs Au Cs Au Cs Au Cs Au Cs Au Cs Au Cs Au Cs Au Cs Au Cs Au Cs Au Se Rb Lu Se Se Rb Lu Se Se Rb Lu Se Se Rb Lu Se Se Rb Lu Se Se Rb Lu Se Se Rb Lu Se Se Rb Lu Se Se Rb Lu Se Se Rb Lu Se Se Rb Lu Se Se Rb Lu Se", "substrate_atoms": 48, "positions_from_the_learned_potential_A": [[0.0, 2.98, 6.97], [2.1, 0.0, 7.15], [4.21, 0.0, 10.02], [2.1, 2.98, 9.93], [0.0, 2.98, 12.94], [2.1, 0.0, 12.94], [0.0, 0.0, 15.92], [2.1, 2.98, 15.92], [0.0, 2.98, 18.9], [2.1, 0.0, 18.9], [0.0, 0.0, 21.87], [2.1, 2.98, 21.87], [0.0, 3.0, 24.92], [2.1, 0.05, 24.76], [0.0, 0.08, 27.65], [2.08, 3.05, 28.27], [0.0, 8.93, 6.97], [2.1, 5.95, 7.15], [4.21, 5.95, 10.02], [2.1, 8.93, 9.93], [0.0, 8.93, 12.94], [2.1, 5.95, 12.94], [0.0, 5.95, 15.92], [2.1, 8.93, 15.92], [0.0, 8.93, 18.9], [2.1, 5.95, 18.9], [0.0, 5.95, 21.87], [2.1, 8.93, 21.87], [0.0, 8.89, 24.83], [2.11, 5.9, 24.83], [0.0, 5.9, 27.81], [2.11, 8.82, 27.68], [0.0, 14.88, 6.97], [2.1, 11.91, 7.15], [4.21, 11.91, 10.02], [2.1, 14.89, 9.93], [0.0, 14.88, 12.94], [2.1, 11.91, 12.94], [0.0, 11.91, 15.92], [2.1, 14.88, 15.92], [0.0, 14.88, 18.9], [2.1, 11.91, 18.9], [0.0, 11.91, 21.87], [2.1, 14.88, 21.87], [0.01, 14.88, 24.83], [2.11, 11.89, 24.82], [0.01, 11.91, 27.78], [2.11, 14.98, 27.73], [2.03, 13.76, 46.77], [4.15, 16.43, 46.79], [4.14, 12.04, 46.23], [2.04, 10.1, 46.25], [4.14, 12.01, 43.55], [2.04, 14.62, 43.48], [2.04, 10.08, 43.43], [4.14, 8.23, 43.19], [2.04, 10.28, 40.61], [4.14, 12.84, 40.36], [4.14, 8.37, 40.35], [2.04, 15.4, 40.1], [4.14, 8.5, 37.54], [2.04, 11.06, 37.29], [2.04, 15.52, 37.29], [4.15, 13.62, 37.03], [2.04, 15.67, 34.45], [4.15, 9.25, 34.25], [4.15, 13.83, 34.26], [2.04, 11.88, 34.18], [4.15, 13.75, 31.43], [2.05, 16.29, 30.96], [2.04, 11.87, 31.55], [4.15, 10.17, 30.96], [2.03, 4.83, 46.77], [4.15, 7.5, 46.79], [4.14, 3.11, 46.23], [2.04, 1.17, 46.25], [4.14, 3.08, 43.55], [2.04, 5.69, 43.48], [2.04, 1.15, 43.43], [4.14, 17.16, 43.19], [2.04, 1.35, 40.61], [4.14, 3.91, 40.36], [4.14, 17.3, 40.35], [2.04, 6.47, 40.1], [4.14, 17.43, 37.54], [2.04, 2.13, 37.29], [2.04, 6.59, 37.29], [4.15, 4.69, 37.03], [2.04, 6.72, 34.43], [4.15, 0.4, 34.2], [4.14, 4.84, 34.17], [2.04, 2.96, 33.97], [4.15, 4.9, 31.31], [2.04, 7.54, 30.99], [2.04, 2.95, 31.13], [4.15, 1.11, 30.94]], "relaxed_positions_A": [[0.0, 2.98, 6.97], [2.1, 0.0, 7.15], [4.21, 0.0, 10.02], [2.1, 2.98, 9.93], [0.0, 2.98, 12.94], [2.1, 0.0, 12.94], [0.0, 0.0, 15.92], [2.1, 2.98, 15.92], [0.0, 2.98, 18.9], [2.1, 0.0, 18.9], [0.0, 0.0, 21.87], [2.1, 2.98, 21.87], [-0.0, 3.0, 24.9], [2.1, 0.05, 24.76], [-0.0, 0.06, 27.64], [2.08, 3.04, 28.24], [0.0, 8.93, 6.97], [2.1, 5.95, 7.15], [4.21, 5.95, 10.02], [2.1, 8.93, 9.93], [0.0, 8.93, 12.94], [2.1, 5.95, 12.94], [0.0, 5.95, 15.92], [2.1, 8.93, 15.92], [0.0, 8.93, 18.9], [2.1, 5.95, 18.9], [0.0, 5.95, 21.87], [2.1, 8.93, 21.87], [-0.0, 8.9, 24.82], [2.1, 5.9, 24.84], [-0.01, 5.93, 27.79], [2.1, 8.84, 27.68], [0.0, 14.88, 6.97], [2.1, 11.91, 7.15], [4.21, 11.91, 10.02], [2.1, 14.89, 9.93], [0.0, 14.88, 12.94], [2.1, 11.91, 12.94], [0.0, 11.91, 15.92], [2.1, 14.88, 15.92], [0.0, 14.88, 18.9], [2.1, 11.91, 18.9], [0.0, 11.91, 21.87], [2.1, 14.88, 21.87], [0.0, 14.88, 24.83], [2.11, 11.9, 24.83], [-0.0, 11.9, 27.77], [2.1, 14.95, 27.74], [2.04, 13.75, 46.76], [4.15, 16.42, 46.79], [4.14, 12.03, 46.23], [2.04, 10.09, 46.25], [4.15, 12.0, 43.55], [2.04, 14.61, 43.47], [2.04, 10.07, 43.43], [4.15, 8.22, 43.19], [2.04, 10.27, 40.61], [4.15, 12.83, 40.35], [4.15, 8.36, 40.35], [2.05, 15.38, 40.09], [4.15, 8.49, 37.54], [2.04, 11.05, 37.28], [2.04, 15.51, 37.28], [4.15, 13.6, 37.03], [2.05, 15.65, 34.46], [4.15, 9.24, 34.24], [4.15, 13.81, 34.26], [2.05, 11.89, 34.17], [4.15, 13.76, 31.44], [2.05, 16.3, 30.96], [2.05, 11.88, 31.54], [4.15, 10.18, 30.96], [2.04, 4.82, 46.76], [4.15, 7.49, 46.79], [4.14, 3.1, 46.23], [2.04, 1.16, 46.25], [4.15, 3.07, 43.55], [2.04, 5.68, 43.47], [2.04, 1.14, 43.43], [4.15, 17.15, 43.19], [2.04, 1.34, 40.61], [4.15, 3.9, 40.35], [4.15, 17.29, 40.35], [2.05, 6.45, 40.09], [4.15, 17.42, 37.54], [2.04, 2.12, 37.28], [2.04, 6.58, 37.28], [4.15, 4.67, 37.03], [2.05, 6.7, 34.45], [4.15, 0.38, 34.19], [4.15, 4.83, 34.17], [2.05, 2.97, 33.97], [4.15, 4.89, 31.32], [2.05, 7.54, 30.98], [2.05, 2.95, 31.18], [4.15, 1.15, 30.93]], "largest_force_eV_per_A": 0.035}, "notes_on_the_results": {"warnings": ["In the slab of RbLuSe₂, the elements' potentials have shifted from the bulk's by amounts that differ by 0.38 eV, and their mean places its edges."]}, "run_times": ["structure search with the learned potential PET-MAD and D3 (96 atoms): 77 s on 16 vCPUs (Intel Xeon).", "r²SCAN+rVV10 potentials and edges of a bulk crystal in our DFT code (2 atoms): 4 s on 16 vCPUs (AMD EPYC).", "HSE06 band edges of a bulk crystal in our DFT code (2 atoms): 5 s on 16 vCPUs (AMD EPYC).", "r²SCAN+rVV10 potentials and edges of a bulk crystal in our DFT code (4 atoms): 6 s on 16 vCPUs (AMD EPYC).", "HSE06 band edges of a bulk crystal in our DFT code (4 atoms): 39 s on 16 vCPUs (AMD EPYC).", "r²SCAN+rVV10 relaxation of a slab in our DFT code, 2 runs (48 to 96 atoms): 461 to 2,263 s each on 16 vCPUs (Intel Xeon).", "r²SCAN+rVV10 single point of a slab in our DFT code, 2 runs (48 to 96 atoms): 131 to 1,819 s each on 16 vCPUs (AMD EPYC, Intel Xeon).", "r²SCAN+rVV10 relaxation of a slab in our DFT code (48 atoms): 26 s on 16 vCPUs (AMD EPYC).", "r²SCAN+rVV10 single point of a slab in our DFT code (48 atoms): 40 s on 16 vCPUs (AMD EPYC)."]}